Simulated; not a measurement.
{"series": "Pairs of an interstitial H with a defect on a site of O in θ-Al2O3, at the charge -2", "what_changes": "the partner", "about": "These values are gathered from the members' own records, and the series may have further members that aren't given here. A pair of members is compared in the methods that have both. The methods disagree on it if two put it in opposite orders, each by more than any stated margin, and it's otherwise too close to tell if one is within that margin. Signs are counted likewise. A percentage is null where the mean size is within the margin. Agreement between methods doesn't show that they're right.", "quantities": [{"quantity": "the relaxation volume with the Fermi level tied to the valence band's edge, in Å³", "methods_and_checks": ["Plane-wave PAW DFT, from supercells' stresses, with each method on its own lattice. Against measurements, and as a share of their mean size, HSE06 missed the volumes of 12 dopants in Si, Ge, GaAs and diamond by 20% on average, the pressure shifts of 16 levels in Si, Ge, GaAs and InP by 19%, and the traceless dipoles of 6 defects in Si and diamond by 26%, with every clear sign right. Most of those levels' shifts are largely the band's own. No other host was checked, and so no oxide or nitride."], "members": [{"member": "F on a site of O", "HSE06": 10.9, "DD-r²SCAN": 10.5, "r²SCAN": 11.2}, {"member": "N on a site of O", "note": "In the search this pair lay above its separated parts at every Fermi level, so it isn't bound, and would last only while they can't move.", "HSE06": 9.9, "DD-r²SCAN": 9.7, "r²SCAN": 10.1}], "agreement": {"margin": 0.7, "all methods": {"on_each_member's_sign": {"agree": 2, "disagree": 0}, "on_each_pair's_order": {"agree": 1, "disagree": 0}}, "DD-r²SCAN against HSE06": {"on_each_member's_sign": {"agree": 2, "disagree": 0}, "on_each_pair's_order": {"agree": 1, "disagree": 0}, "mean_difference": -0.3, "mean_absolute_difference_as_percent_of_the_mean_size": 2.9, "mean_absolute_difference_in_changes_between_members_as_percent_of_their_mean_size": 20.0}, "r²SCAN against HSE06": {"on_each_member's_sign": {"agree": 2, "disagree": 0}, "on_each_pair's_order": {"agree": 1, "disagree": 0}, "mean_difference": 0.25, "mean_absolute_difference_as_percent_of_the_mean_size": 2.4, "mean_absolute_difference_in_changes_between_members_as_percent_of_their_mean_size": 10.0}}}]}